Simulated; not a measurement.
{"material": "I-42d CdSiAs₂(101) on R-3m LiRhO₂(10-14)", "family": "junctions of semiconductors and insulators", "design": {"substrate": "LiRhO2", "film": "CdSiAs2", "fit": 1}, "method": "One abrupt interface between two stoichiometric slabs in vacuum, at 0 K, with the film strained to the substrate. Indices are on the axes of each space group's standard setting. Each crystal was relaxed beforehand in r²SCAN+rVV10 in VASP. The learned potential PET-MAD ranked its faces and endings, and with D3 chose the arrangement, and but for magnetic metals and some other magnets set the film's thinning and inner displacements and each slab's far face, which DFT holds as they are. r²SCAN+rVV10 in our DFT code (PAW, 480 eV, dipole correction) relaxed up to 6 Å on each side of the interface, and the same atoms of each slab alone, for up to three pairs of endings. The values are those of the pair with the highest work of separation less the cost of its two cuts, which is the potential's less what the bare slabs gain in DFT. Band edges are those of the unstrained bulk crystals in HSE06, plus any spin–orbit shift from r²SCAN in VASP, lined up by the atoms' potentials in each slab's middle, and followed to the interface along any field there.", "check_against_measurements": {"summary": "The valence offsets were compared with published measurements on 103 pairs, whatever face was measured, and the conduction offsets on 40, many of them derived from measured gaps. They were 0.91 and 0.93 eV off (root mean square). Half of the valence offsets were within 0.38 eV, but 19 missed by over 1 eV, and the worst by 3.9 eV. Sorted afterwards, those with a face that is said to be made neutral by a partly filled plane, or with a warning of a field, did no better than predicting no change, and those with a gap of over 6 eV were about 1.2 eV off. The work and the dipole are unchecked. About a fifth of the library was added after this comparison: most of its magnets, ordered alloys and semimetals, every crystal of over 24 atoms, and those with Pr, Nd or a noble gas.", "properties": {"valence offset": {"bar": "missed, with a mean error in a change of 0.92 eV, against a bar of 0.35 and 1.76 for predicting no change", "least_change_taken_as_resolved": "0.95 eV"}, "conduction offset": {"bar": "missed, with a mean error in a change of 0.70 eV, against a bar of 0.35 and 1.42 for predicting no change", "least_change_taken_as_resolved": "0.95 eV"}}}, "known_limit": "Our DFT code often warns that a k-mesh, which is shifted off Γ, lacks the crystal's symmetry. For 107 bulk crystals with that warning, the HSE06 gaps were within 0.1 eV of VASP's. Its effect on the slabs is untested.", "warnings": ["Nothing tests how far the two crystals would react in time, or whether this interface could be grown. Other faces, endings or oxygen contents can give very different values."], "caution": "Some of these results are doubtful; see the notes after them.", "substrate": {"formula": "LiRhO2", "space_group": "R-3m", "lattice_lengths_A": [3.034, 3.034, 13.973], "face": "(10-14)", "cells_in_the_ending": 1, "outer_planes_before_relaxing": "LiRhO₂, LiRhO₂ at 2.1 Å", "on_the_relaxed_bare_face": "each element's outermost atom lies at a depth of 0.0 Å for Rh, 0.0 Å for O and 0.1 Å for Li", "hse06_gap_eV": 3.38, "r2scan_rvv10_gap_without_spin_orbit_coupling_eV": 1.85, "spin_orbit_coupling_included": true, "bare_ionisation_energy_eV": 5.53, "bare_electron_affinity_eV": 2.15}, "film": {"formula": "CdSiAs2", "space_group": "I-42d", "lattice_lengths_A": [5.9, 5.9, 10.918], "face": "(101)", "cells_in_the_ending": 2, "outer_planes_before_relaxing": "Cd, As at 0.6 Å, Cd at 1.3 Å, As₂ at 2.2 Å", "on_the_relaxed_bare_face": "each element's outermost atom lies at a depth of 0.0 Å for As, 0.5 Å for Cd and 2.1 Å for Si", "note": "The lattice lengths are the unstrained crystal's, and the bare levels the strained film's.", "hse06_gap_eV": 1.45, "r2scan_rvv10_gap_without_spin_orbit_coupling_eV": 1.13, "spin_orbit_coupling_included": true, "bare_ionisation_energy_eV": 5.03, "bare_electron_affinity_eV": 3.57}, "fit": "2 cells of CdSiAs₂(101) on 4 of LiRhO₂(10-14), with [010] along [20-2-1], in 70.7 Å² and 224 atoms; the film is strained by −1.2% and −2.2% in the plane and +1.3% along its normal", "values": {"valence_offset_eV": 0.75, "conduction_offset_eV": -1.18, "work_of_separation_J_per_m2": 0.82, "shortest_distance_across_A": 2.2, "interface_dipole_eV": 0.24, "alignment": "straddling (type I), with the lower conduction edge in CdSiAs₂ and the higher valence edge in CdSiAs₂"}, "standard_errors": {}, "definitions": {"valence_offset_eV": "The film's valence edge less the substrate's.", "conduction_offset_eV": "The film's conduction edge less the substrate's.", "work_of_separation_J_per_m2": "The energy to part the interface into two relaxed slabs, with the film still strained.", "shortest_distance_across_A": "The shortest distance between an atom of the substrate and one of the film.", "interface_dipole_eV": "How far joining raises the film's levels against the substrate's, from where a common vacuum level puts them."}, "search": ["the learned potential PET-MAD, with D3's dispersion, relaxed 32 placings, and has a work of separation of 0.97 J/m² for this one", "LiRhO₂ ends, before relaxing and in one cell of its face, in LiRhO₂, LiRhO₂ at 2.1 Å", "CdSiAs₂(101) is made neutral by a partly filled outer plane, and ends, before relaxing and in 2 cells of its face, in Cd, As at 0.6 Å, Cd at 1.3 Å, As₂ at 2.2 Å"], "other_endings": [], "bonding": "shortest distance across 2.20 Å (Cd–O, the film's atom first); contacts within 1.17 times their covalent radii and 0.7 Å of both atoms' shortest: Cd–O 2.8 per nm² at 2.20–2.29 Å, As–Rh 4.2 per nm² at 2.44–2.53 Å, Cd–Rh 2.8 per nm² at 2.68–2.98 Å, Cd–Li 1.4 per nm² at 2.96 Å", "structure": {"cell_A": [[0.0, 5.828, 0.0], [-12.137, 0.0, 0.0], [0.0, 0.0, 60.48]], "symbols": "O Li Rh O O Li Rh O O Li Rh O O Li Rh O O Li Rh O O Li Rh O O Li Rh O O Li Rh O O Li Rh O O Li Rh O O Li Rh O O Li Rh O O Li Rh O O Li Rh O O Li Rh O O Li Rh O O Li Rh O O Li Rh O O Li Rh O O Li Rh O O Li Rh O O Li Rh O O Li Rh O O Li Rh O O Li Rh O O Li Rh O O Li Rh O O Li Rh O O Li Rh O O Li Rh O O Li Rh O O Li Rh O O Li Rh O O Li Rh O O Li Rh O O Li Rh O Cd As Cd As As Si Si As As Si Si As As Cd Cd As As Cd Cd As As Si Si As As Si Si As As Cd Cd As As Cd Cd As As Si Si As As Si Si As As Cd Cd As As Cd Cd As As Si Si As As Si Si As As Cd Cd As As Cd Cd As As Si Si As As Si Si As As Cd As Cd", "substrate_atoms": 144, "positions_from_the_learned_potential_A": [[-7.59, 0.59, 7.91], [-6.07, 4.98, 7.91], [-6.07, 1.93, 7.87], [-7.59, 3.36, 7.93], [-6.07, 2.12, 9.84], [-7.6, 0.56, 9.91], [-7.59, 3.5, 9.97], [-6.07, 4.88, 10.03], [-7.58, 3.7, 12.05], [-6.08, 2.2, 12.13], [-6.07, 5.09, 12.07], [-7.58, 0.66, 12.1], [-6.07, 5.28, 14.11], [-7.59, 3.76, 14.16], [-7.59, 0.84, 14.16], [-6.07, 2.24, 14.21], [-7.59, 1.03, 16.21], [-6.07, 5.34, 16.26], [-6.07, 2.42, 16.26], [-7.59, 3.82, 16.31], [-6.07, 2.61, 18.31], [-7.59, 1.09, 18.36], [-7.59, 4.0, 18.36], [-6.07, 5.4, 18.41], [-7.6, 4.19, 20.4], [-6.15, 2.67, 20.45], [-6.08, 5.59, 20.43], [-7.61, 1.14, 20.49], [-6.08, 5.78, 22.45], [-7.62, 4.19, 22.63], [-7.6, 1.32, 22.58], [-6.11, 2.69, 22.45], [-7.51, 1.44, 24.64], [-9.17, 5.63, 24.61], [-9.08, 2.8, 24.86], [-7.55, 4.25, 24.76], [-4.56, 0.59, 7.91], [-3.04, 4.98, 7.91], [-3.04, 1.93, 7.87], [-4.56, 3.36, 7.93], [-3.03, 2.12, 9.84], [-4.56, 0.56, 9.91], [-4.55, 3.5, 9.97], [-3.03, 4.88, 10.03], [-4.55, 3.7, 12.05], [-3.05, 2.2, 12.13], [-3.03, 5.09, 12.07], [-4.55, 0.66, 12.1], [-3.03, 5.28, 14.11], [-4.55, 3.76, 14.16], [-4.55, 0.84, 14.16], [-3.03, 2.24, 14.21], [-4.55, 1.03, 16.21], [-3.03, 5.34, 16.26], [-3.03, 2.42, 16.26], [-4.55, 3.82, 16.31], [-3.03, 2.61, 18.31], [-4.55, 1.09, 18.36], [-4.55, 4.0, 18.36], [-3.03, 5.4, 18.41], [-4.55, 4.21, 20.39], [-3.01, 2.65, 20.44], [-3.02, 5.58, 20.43], [-4.54, 1.13, 20.4], [-3.0, 5.79, 22.46], [-4.61, 4.16, 22.43], [-4.55, 1.34, 22.45], [-2.99, 2.69, 22.48], [-4.56, 1.44, 24.44], [-6.01, 5.69, 24.39], [-6.01, 2.85, 24.68], [-4.56, 4.28, 24.35], [-1.52, 0.59, 7.91], [-0.0, 4.98, 7.91], [-0.0, 1.93, 7.87], [-1.52, 3.36, 7.93], [-0.0, 2.12, 9.84], [-1.53, 0.56, 9.91], [-1.52, 3.5, 9.97], [-12.14, 4.88, 10.03], [-1.52, 3.7, 12.05], [-0.01, 2.2, 12.13], [-12.14, 5.09, 12.07], [-1.52, 0.66, 12.1], [-0.0, 5.28, 14.11], [-1.52, 3.76, 14.16], [-1.52, 0.84, 14.16], [-0.0, 2.24, 14.21], [-1.52, 1.03, 16.21], [-0.0, 5.34, 16.26], [-0.0, 2.42, 16.26], [-1.52, 3.82, 16.31], [-0.0, 2.61, 18.31], [-1.52, 1.09, 18.36], [-1.52, 4.0, 18.36], [0.0, 5.4, 18.41], [-1.5, 4.18, 20.41], [-12.13, 2.62, 20.38], [-12.12, 5.57, 20.47], [-1.48, 1.14, 20.47], [-12.11, 5.74, 22.52], [-1.56, 4.24, 22.58], [-1.49, 1.32, 22.55], [-12.12, 2.7, 22.74], [-1.57, 1.46, 24.59], [-3.13, 5.73, 24.44], [-3.11, 2.86, 24.63], [-1.5, 4.24, 24.62], [-10.62, 0.59, 7.91], [-9.11, 4.98, 7.91], [-9.11, 1.93, 7.87], [-10.62, 3.36, 7.93], [-9.1, 2.12, 9.84], [-10.63, 0.56, 9.91], [-10.62, 3.5, 9.97], [-9.1, 4.88, 10.03], [-10.62, 3.7, 12.05], [-9.12, 2.2, 12.13], [-9.1, 5.09, 12.07], [-10.62, 0.66, 12.1], [-9.1, 5.28, 14.11], [-10.62, 3.76, 14.16], [-10.62, 0.84, 14.16], [-9.1, 2.24, 14.21], [-10.62, 1.03, 16.21], [-9.1, 5.34, 16.26], [-9.1, 2.42, 16.26], [-10.62, 3.82, 16.31], [-9.1, 2.61, 18.31], [-10.62, 1.09, 18.36], [-10.62, 4.0, 18.36], [-9.1, 5.4, 18.41], [-10.62, 4.16, 20.41], [-9.13, 2.65, 20.48], [-9.11, 5.57, 20.47], [-10.62, 1.15, 20.51], [-9.12, 5.74, 22.53], [-10.57, 4.21, 22.67], [-10.61, 1.32, 22.6], [-9.1, 2.71, 22.71], [-10.61, 1.42, 24.64], [-12.08, 5.65, 24.62], [-12.13, 2.82, 24.73], [-10.61, 4.15, 24.7], [-2.09, 1.54, 52.13], [-0.56, 5.46, 52.61], [-11.02, 1.24, 51.34], [-8.75, 5.8, 51.03], [-3.23, 3.38, 50.84], [-7.25, 1.36, 49.95], [-1.22, 4.61, 50.52], [-11.47, 3.32, 49.8], [-5.21, 0.38, 50.08], [-9.57, 4.55, 49.19], [-3.51, 1.73, 49.14], [-7.73, 3.18, 48.67], [-1.74, 0.23, 48.71], [-5.7, 4.71, 47.91], [-11.89, 1.67, 47.8], [-9.99, 5.79, 47.21], [-3.94, 2.9, 47.16], [-8.13, 1.7, 46.55], [-2.06, 4.61, 46.55], [-6.17, 0.21, 45.65], [-0.1, 3.12, 45.65], [-4.41, 1.68, 45.22], [-10.47, 4.6, 45.22], [-8.61, 3.35, 44.56], [-2.54, 0.43, 44.56], [-6.76, 4.6, 43.89], [-0.69, 1.68, 43.89], [-5.0, 3.12, 43.46], [-11.07, 0.21, 43.46], [-3.04, 4.62, 42.58], [-9.11, 1.71, 42.58], [-7.25, 5.8, 41.93], [-1.19, 2.89, 41.93], [-5.38, 1.7, 41.29], [-11.45, 4.61, 41.29], [-3.42, 0.21, 40.39], [-9.49, 3.12, 40.39], [-1.66, 1.68, 39.96], [-7.73, 4.6, 39.96], [-5.87, 3.35, 39.3], [-11.94, 0.43, 39.3], [-4.01, 4.6, 38.63], [-10.08, 1.68, 38.63], [-2.25, 3.12, 38.2], [-8.32, 0.21, 38.2], [-0.3, 4.62, 37.32], [-6.37, 1.71, 37.32], [-4.51, 5.8, 36.67], [-10.58, 2.89, 36.67], [-2.64, 1.7, 36.03], [-8.71, 4.61, 36.03], [-0.68, 0.21, 35.13], [-6.75, 3.12, 35.13], [-11.06, 1.68, 34.7], [-4.99, 4.6, 34.7], [-3.12, 3.35, 34.04], [-9.19, 0.43, 34.04], [-1.27, 4.6, 33.37], [-7.34, 1.68, 33.37], [-11.65, 3.12, 32.94], [-5.58, 0.21, 32.94], [-9.69, 4.62, 32.06], [-3.62, 1.71, 32.06], [-1.68, 0.04, 31.5], [-7.87, 2.87, 31.33], [-11.91, 1.67, 30.66], [-6.04, 4.63, 30.75], [-9.98, 0.12, 29.8], [-3.97, 3.22, 30.02], [-8.36, 1.71, 29.26], [-2.12, 4.63, 29.59], [-0.32, 3.37, 28.66], [-6.41, 0.48, 28.75], [-10.72, 4.82, 27.85], [-4.39, 1.62, 28.32], [-9.09, 3.09, 27.4], [-2.35, 0.54, 28.03], [-7.02, 4.56, 26.95], [-4.65, 3.21, 26.65], [-2.04, 4.11, 26.76]], "relaxed_positions_A": [[-7.59, 0.59, 7.91], [-6.07, 4.98, 7.91], [-6.07, 1.93, 7.87], [-7.59, 3.36, 7.93], [-6.07, 2.12, 9.84], [-7.6, 0.56, 9.91], [-7.59, 3.5, 9.97], [-6.07, 4.88, 10.03], [-7.58, 3.7, 12.05], [-6.08, 2.2, 12.13], [-6.07, 5.09, 12.07], [-7.58, 0.66, 12.1], [-6.07, 5.28, 14.11], [-7.59, 3.76, 14.16], [-7.59, 0.84, 14.16], [-6.07, 2.24, 14.21], [-7.59, 1.03, 16.21], [-6.07, 5.34, 16.26], [-6.07, 2.42, 16.26], [-7.59, 3.82, 16.31], [-6.07, 2.61, 18.31], [-7.59, 1.09, 18.36], [-7.59, 4.0, 18.36], [-6.07, 5.4, 18.41], [-7.6, 4.19, 20.41], [-6.13, 2.66, 20.45], [-6.09, 5.59, 20.44], [-7.62, 1.15, 20.52], [-6.09, 5.8, 22.46], [-7.62, 4.19, 22.63], [-7.6, 1.33, 22.61], [-6.12, 2.7, 22.54], [-7.54, 1.44, 24.66], [-9.16, 5.63, 24.63], [-9.09, 2.81, 24.9], [-7.57, 4.26, 24.77], [-4.56, 0.59, 7.91], [-3.04, 4.98, 7.91], [-3.04, 1.93, 7.87], [-4.56, 3.36, 7.93], [-3.03, 2.12, 9.84], [-4.56, 0.56, 9.91], [-4.55, 3.5, 9.97], [-3.03, 4.88, 10.03], [-4.55, 3.7, 12.05], [-3.05, 2.2, 12.13], [-3.03, 5.09, 12.07], [-4.55, 0.66, 12.1], [-3.03, 5.28, 14.11], [-4.55, 3.76, 14.16], [-4.55, 0.84, 14.16], [-3.03, 2.24, 14.21], [-4.55, 1.03, 16.21], [-3.03, 5.34, 16.26], [-3.03, 2.42, 16.26], [-4.55, 3.82, 16.31], [-3.03, 2.61, 18.31], [-4.55, 1.09, 18.36], [-4.55, 4.0, 18.36], [-3.03, 5.4, 18.41], [-4.56, 4.21, 20.39], [-3.01, 2.66, 20.44], [-3.03, 5.59, 20.44], [-4.55, 1.14, 20.42], [-3.02, 5.81, 22.46], [-4.59, 4.17, 22.44], [-4.56, 1.35, 22.48], [-3.0, 2.7, 22.54], [-4.56, 1.45, 24.47], [-6.0, 5.7, 24.41], [-6.02, 2.87, 24.71], [-4.58, 4.28, 24.36], [-1.52, 0.59, 7.91], [-0.0, 4.98, 7.91], [-0.0, 1.93, 7.87], [-1.52, 3.36, 7.93], [-0.0, 2.12, 9.84], [-1.53, 0.56, 9.91], [-1.52, 3.5, 9.97], [-12.14, 4.88, 10.03], [-1.52, 3.7, 12.05], [-0.01, 2.2, 12.13], [-12.14, 5.09, 12.07], [-1.52, 0.66, 12.1], [0.0, 5.28, 14.11], [-1.52, 3.76, 14.16], [-1.52, 0.84, 14.16], [0.0, 2.24, 14.21], [-1.52, 1.03, 16.21], [0.0, 5.34, 16.26], [0.0, 2.42, 16.26], [-1.52, 3.82, 16.31], [0.0, 2.61, 18.31], [-1.52, 1.09, 18.36], [-1.52, 4.0, 18.36], [0.0, 5.4, 18.41], [-1.5, 4.19, 20.41], [-12.12, 2.62, 20.38], [-12.12, 5.57, 20.47], [-1.49, 1.14, 20.49], [-12.12, 5.76, 22.52], [-1.55, 4.23, 22.56], [-1.5, 1.33, 22.57], [-12.13, 2.7, 22.77], [-1.58, 1.46, 24.6], [-3.12, 5.74, 24.45], [-3.12, 2.88, 24.66], [-1.51, 4.26, 24.6], [-10.62, 0.59, 7.91], [-9.11, 4.98, 7.91], [-9.11, 1.93, 7.87], [-10.62, 3.36, 7.93], [-9.1, 2.12, 9.84], [-10.63, 0.56, 9.91], [-10.62, 3.5, 9.97], [-9.1, 4.88, 10.03], [-10.62, 3.7, 12.05], [-9.12, 2.2, 12.13], [-9.1, 5.09, 12.07], [-10.62, 0.66, 12.1], [-9.1, 5.28, 14.11], [-10.62, 3.76, 14.16], [-10.62, 0.84, 14.16], [-9.1, 2.24, 14.21], [-10.62, 1.03, 16.21], [-9.1, 5.34, 16.26], [-9.1, 2.42, 16.26], [-10.62, 3.82, 16.31], [-9.1, 2.61, 18.31], [-10.62, 1.09, 18.36], [-10.62, 4.0, 18.36], [-9.1, 5.4, 18.41], [-10.62, 4.17, 20.42], [-9.12, 2.64, 20.44], [-9.11, 5.58, 20.48], [-10.62, 1.15, 20.55], [-9.12, 5.75, 22.54], [-10.58, 4.21, 22.66], [-10.62, 1.33, 22.64], [-9.11, 2.72, 22.79], [-10.62, 1.43, 24.68], [-12.09, 5.66, 24.61], [-12.14, 2.84, 24.75], [-10.62, 4.16, 24.77], [-2.09, 1.56, 52.2], [-0.56, 5.47, 52.68], [-11.02, 1.25, 51.41], [-8.76, 5.82, 51.09], [-3.23, 3.4, 50.9], [-7.25, 1.37, 50.01], [-1.22, 4.63, 50.59], [-11.48, 3.34, 49.87], [-5.21, 0.39, 50.14], [-9.58, 4.57, 49.26], [-3.51, 1.75, 49.2], [-7.73, 3.2, 48.74], [-1.74, 0.24, 48.77], [-5.7, 4.73, 47.98], [-11.89, 1.69, 47.86], [-9.99, 5.8, 47.27], [-3.95, 2.92, 47.23], [-8.13, 1.71, 46.61], [-2.06, 4.63, 46.61], [-6.17, 0.23, 45.72], [-0.1, 3.14, 45.72], [-4.41, 1.7, 45.29], [-10.48, 4.61, 45.29], [-8.61, 3.36, 44.63], [-2.54, 0.45, 44.63], [-6.76, 4.61, 43.96], [-0.69, 1.7, 43.96], [-5.0, 3.14, 43.53], [-11.07, 0.22, 43.53], [-3.04, 4.64, 42.64], [-9.11, 1.72, 42.64], [-7.26, 5.82, 41.99], [-1.19, 2.9, 41.99], [-5.38, 1.71, 41.35], [-11.45, 4.63, 41.35], [-3.42, 0.23, 40.46], [-9.49, 3.14, 40.46], [-1.66, 1.7, 40.03], [-7.73, 4.61, 40.03], [-5.87, 3.36, 39.37], [-11.94, 0.45, 39.37], [-4.02, 4.61, 38.7], [-10.09, 1.7, 38.7], [-2.26, 3.14, 38.27], [-8.33, 0.22, 38.27], [-0.3, 4.64, 37.38], [-6.37, 1.72, 37.38], [-4.51, 5.82, 36.73], [-10.58, 2.9, 36.73], [-2.64, 1.71, 36.09], [-8.71, 4.63, 36.09], [-0.68, 0.23, 35.2], [-6.75, 3.14, 35.2], [-11.06, 1.7, 34.77], [-4.99, 4.61, 34.77], [-3.13, 3.36, 34.11], [-9.2, 0.45, 34.11], [-1.27, 4.61, 33.44], [-7.34, 1.7, 33.44], [-11.65, 3.14, 33.01], [-5.58, 0.22, 33.01], [-9.69, 4.64, 32.12], [-3.63, 1.72, 32.12], [-1.68, 0.05, 31.57], [-7.85, 2.9, 31.39], [-11.92, 1.68, 30.76], [-6.0, 4.65, 30.81], [-9.96, 0.18, 29.85], [-3.95, 3.22, 30.06], [-8.29, 1.74, 29.33], [-2.12, 4.66, 29.65], [-0.36, 3.35, 28.7], [-6.37, 0.48, 28.78], [-10.67, 4.69, 28.06], [-4.36, 1.64, 28.34], [-9.06, 3.08, 27.41], [-2.3, 0.55, 28.07], [-6.98, 4.58, 26.96], [-4.61, 3.23, 26.67], [-2.01, 4.15, 26.75]], "largest_force_eV_per_A": 0.059}, "notes_on_the_results": {"warnings": ["CdSiAs₂'s bare levels, and so the dipole, are those of its partly filled plane, and may be far from a real surface's. So may the line-up, where the crystals hardly bond.", "The joined cell has next to no gap in r²SCAN, so the offsets depend on how the states there are filled.", "The joined cell has rearranged, moving an atom of Cd in CdSiAs₂ by 1.8 Å, and another search could end elsewhere."]}, "run_times": ["structure search with the learned potential PET-MAD and D3 (224 atoms): 595 s on 16 vCPUs (AMD EPYC).", "r²SCAN+rVV10 potentials and edges of a bulk crystal in our DFT code, 2 runs (4 to 8 atoms): 7 to 9 s each on 16 vCPUs (AMD EPYC, Intel Xeon).", "HSE06 band edges of a bulk crystal in our DFT code, 2 runs (4 to 8 atoms): 5 to 12 s each on 16 vCPUs (AMD EPYC).", "r²SCAN+rVV10 relaxation of a slab in our DFT code, 3 runs (80 to 224 atoms): 187 to 1,881 s each on 16 vCPUs (Intel Xeon).", "r²SCAN+rVV10 single point of a slab in our DFT code, 3 runs (80 to 224 atoms): 88 to 983 s each on 16 vCPUs (Intel Xeon)."]}